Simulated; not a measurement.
{"formula": "Fr2YInBr6", "space_group": "Fm-3m", "property": "effective masses", "method": {"name": "r²SCAN+rVV10 without spin–orbit coupling or phonons, as the bare bands' conductivity masses, averaged over each edge's carriers at 300 K", "program": "The DFT code and BoltzTraP2 26.3.1", "known_error": "In our tests against HSE06 with spin–orbit coupling, r²SCAN's mean masses were 8% off for the electrons of 12 semiconductors and 13% off for the holes of nine, which were mostly too light."}, "notes": ["The distance to the next band is the least at one k-point, among the states within 0.1 eV of the edge.", "Spin–orbit coupling on its heavy atoms can change the masses markedly.", "The remaining notes are on the crystal's structure and ground state.", "Nearly all the compounds of Fr from which the hull is built are copies of like elements' compounds, so a missing competing phase is likelier than usual.", "The gap of a halide in r²SCAN+rVV10 is typically 25 to 35% too narrow, by our tests."], "values": {"electron_mass_mₑ": 0.8, "electron_density_of_states_mass_mₑ": 1.9, "effective_density_of_conduction_states_at_300_K_per_cm3": 6.8e+19, "conduction_bottom_at": "L", "distance_to_the_next_conduction_band_eV": 0.18, "hole_mass_mₑ": 0.59, "hole_density_of_states_mass_mₑ": 1.4, "effective_density_of_valence_states_at_300_K_per_cm3": 4e+19, "valence_top_at": "L", "distance_to_the_next_valence_band_eV": 1.8}, "structure": {"cell": {"a": 11.731}, "sites": [["Fr", "8c", 0.25, 0.25, 0.25], ["Y", "4a", 0, 0, 0], ["In", "4b", 0.5, 0.5, 0.5], ["Br", "24e", 0.2362, 0, 0]], "relaxed_in": "r²SCAN+rVV10", "starting_structure": "a guess, made by putting other elements into another crystal's structure, with its cell estimated from like compounds, by learned potentials and a fit to DFT's volumes"}, "ground_state": {"method": "r²SCAN+rVV10", "program": "dft", "energy_above_hull_meV_per_atom": 34, "magnetic_order": "none"}, "run_times": {"this_property": ["r²SCAN+rVV10 single point with band energies, 2 runs (10 atoms, 3×3×3 k-mesh): 36 s (bands at 10 k-points) and 42 s (bands at 8 k-points) on 4 vCPUs (Intel Xeon).", "r²SCAN+rVV10 single point with band energies, 4 runs (10 atoms, 3×3×3 k-mesh): from 12 s (bands at 124 k-points) to 42 s (bands at 320 k-points) on 16 vCPUs, summing to 1.8 min.", "BoltzTraP2, band interpolation and Boltzmann transport (10 atoms, 5 bands, 179 irreducible k-points): 6 s on 4 vCPUs (AMD EPYC).", "Together these used 34 vCPU-minutes."]}}